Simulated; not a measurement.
{"material": "P2₁ HfZrO₄(001) [ferroelectric hafnia (100)] on I4/mmm SrO₂(001)", "family": "junctions of semiconductors and insulators", "design": {"substrate": "SrO2", "film": "HfZrO4 P2_1", "fit": 1}, "method": "One abrupt interface between two stoichiometric slabs in vacuum, at 0 K, with the film strained to the substrate. Indices are on the axes of each space group's standard setting. Each crystal was relaxed beforehand in r²SCAN+rVV10 in VASP. The learned potential PET-MAD ranked its faces and endings, and with D3 chose the arrangement, and but for magnetic metals and some other magnets set the film's thinning and inner displacements and each slab's far face, which DFT holds as they are. r²SCAN+rVV10 in our DFT code (PAW, 480 eV, dipole correction) relaxed up to 6 Å on each side of the interface, and the same atoms of each slab alone, for up to three pairs of endings. The values are those of the pair with the highest work of separation less the cost of its two cuts, which is the potential's less what the bare slabs gain in DFT. Band edges are those of the unstrained bulk crystals in HSE06, plus any spin–orbit shift from r²SCAN in VASP, lined up by the atoms' potentials in each slab's middle, and followed to the interface along any field there.", "check_against_measurements": {"summary": "The valence offsets were compared with published measurements on 103 pairs, whatever face was measured, and the conduction offsets on 40, many of them derived from measured gaps. They were 0.91 and 0.93 eV off (root mean square). Half of the valence offsets were within 0.38 eV, but 19 missed by over 1 eV, and the worst by 3.9 eV. Sorted afterwards, those with a face that is said to be made neutral by a partly filled plane, or with a warning of a field, did no better than predicting no change, and those with a gap of over 6 eV were about 1.2 eV off. The work and the dipole are unchecked. About a fifth of the library was added after this comparison: most of its magnets, ordered alloys and semimetals, every crystal of over 24 atoms, and those with Pr, Nd or a noble gas.", "properties": {"valence offset": {"bar": "missed, with a mean error in a change of 0.92 eV, against a bar of 0.35 and 1.76 for predicting no change", "least_change_taken_as_resolved": "0.95 eV"}, "conduction offset": {"bar": "missed, with a mean error in a change of 0.70 eV, against a bar of 0.35 and 1.42 for predicting no change", "least_change_taken_as_resolved": "0.95 eV"}}}, "known_limit": "Our DFT code often warns that a k-mesh, which is shifted off Γ, lacks the crystal's symmetry. For 107 bulk crystals with that warning, the HSE06 gaps were within 0.1 eV of VASP's. Its effect on the slabs is untested.", "warnings": ["Under this face, HfZrO₄'s ordered cell has planes with unlike shares of Hf and Zr, where a random alloy's are alike. So its bare levels and the values belong to this ordering and ending, and needn't be the alloy's.", "HfZrO₄ is a small ordered cell, which stands for a crystal whose mixed atoms are usually disordered. Its gap and band edges may differ from a random one's by a few tenths of an eV.", "Nothing tests how far the two crystals would react in time, or whether this interface could be grown. Other faces, endings or oxygen contents can give very different values."], "caution": "Some of these results are doubtful; see the notes after them.", "substrate": {"formula": "SrO2", "space_group": "I4/mmm", "lattice_lengths_A": [3.532, 3.532, 6.64], "face": "(001)", "cells_in_the_ending": 1, "outer_planes_before_relaxing": "O, Sr at 0.7 Å, O at 1.5 Å", "on_the_relaxed_bare_face": "each element's outermost atom lies at a depth of 0.0 Å for O and 0.8 Å for Sr", "hse06_gap_eV": 4.7, "r2scan_rvv10_gap_without_spin_orbit_coupling_eV": 3.46, "spin_orbit_coupling_included": true, "bare_ionisation_energy_eV": 5.97, "bare_electron_affinity_eV": 1.27}, "film": {"formula": "HfZrO4", "space_group": "P2_1", "lattice_lengths_A": [5.039, 5.06, 5.247], "face": "(001)", "cells_in_the_ending": 1, "outer_planes_before_relaxing": "O, O at 0.5 Å, Hf at 1.0 Å, Hf at 1.4 Å (the cut goes through a plane of O₂, and leaves it partly filled, with O)", "on_the_relaxed_bare_face": "each element's outermost atom lies at a depth of 0.0 Å for O, 0.9 Å for Hf and 3.6 Å for Zr", "note": "The lattice lengths are the unstrained crystal's, and the bare levels the strained film's.", "hse06_gap_eV": 5.72, "r2scan_rvv10_gap_without_spin_orbit_coupling_eV": 4.6, "spin_orbit_coupling_included": true, "bare_ionisation_energy_eV": 8.72, "bare_electron_affinity_eV": 3.0}, "fit": "1 cell of HfZrO₄(001) on 2 of SrO₂(001), with [010] along [110], in 24.9 Å² and 84 atoms; the film is strained by −0.9% and −1.3% in the plane and +1.0% along its normal", "values": {"valence_offset_eV": -1.39, "conduction_offset_eV": -0.37, "work_of_separation_J_per_m2": 1.1, "shortest_distance_across_A": 2.41, "interface_dipole_eV": 1.36, "alignment": "staggered (type II), with the lower conduction edge in HfZrO₄ and the higher valence edge in SrO₂"}, "standard_errors": {}, "definitions": {"valence_offset_eV": "The film's valence edge less the substrate's.", "conduction_offset_eV": "The film's conduction edge less the substrate's.", "work_of_separation_J_per_m2": "The energy to part the interface into two relaxed slabs, with the film still strained.", "shortest_distance_across_A": "The shortest distance between an atom of the substrate and one of the film.", "interface_dipole_eV": "How far joining raises the film's levels against the substrate's, from where a common vacuum level puts them."}, "search": ["the learned potential PET-MAD, with D3's dispersion, relaxed 32 placings of 2 pairs of endings, and has a work of separation of 1.06 J/m² for this one", "SrO₂ ends, before relaxing and in one cell of its face, in O, Sr at 0.7 Å, O at 1.5 Å", "HfZrO₄ ends, before relaxing and in one cell of its face, in O, O at 0.5 Å, Hf at 1.0 Å, Hf at 1.4 Å (the cut goes through a plane of O₂, and leaves it partly filled, with O)", "HfZrO₄'s indices are on its ordered cell's axes, and its (001) is the (100) face of its parent ferroelectric hafnia", "HfZrO₄ is chiral, and the search may have laid it in either hand"], "other_endings": ["in the same DFT with HfZrO₄ ending in O, O at 0.5 Å, Zr at 1.1 Å, Zr at 1.4 Å (the cut goes through a plane of O₂, and leaves it partly filled, with O), which ranks 0.04 J/m² behind: valence offset −1.44 eV, conduction offset −0.43 eV, dipole +1.16 eV and work of separation 1.06 J/m², with a bare ionisation energy of 8.57 eV for HfZrO₄ and O–Sr nearest across (its joined cell's furthest atom, of O, moved 0.51 Å)"], "bonding": "shortest distance across 2.41 Å (O–Sr, the film's atom first); contacts within 1.17 times their covalent radii and 0.7 Å of both atoms' shortest: O–Sr 8.0 per nm² at 2.41–2.47 Å, Hf–O 4.0 per nm² at 2.72 Å", "structure": {"cell_A": [[3.532, 3.532, 0.0], [-3.532, 3.532, 0.0], [0.0, 0.0, 53.76]], "symbols": "O Sr O O Sr O O Sr O O Sr O O Sr O O Sr O O Sr O O Sr O O Sr O O Sr O O Sr O O Sr O O O Zr Zr O O O O Hf Hf O O O O Zr Zr O O O O Hf Hf O O O O Zr Zr O O O O Hf Hf O O O O Zr Zr O O O O Hf Hf O O", "substrate_atoms": 36, "positions_from_the_learned_potential_A": [[-0.0, 7.06, 6.62], [-1.77, 5.29, 7.42], [-0.0, 7.06, 8.13], [1.76, 1.77, 9.97], [3.53, 3.53, 10.73], [1.77, 1.77, 11.47], [0.0, 0.0, 13.29], [1.77, 1.77, 14.04], [0.0, 0.0, 14.79], [1.77, 1.77, 16.61], [0.0, 0.0, 17.36], [1.77, 1.77, 18.11], [0.0, 0.0, 19.93], [-1.77, 5.29, 20.7], [0.0, 7.04, 21.42], [1.71, 1.75, 23.3], [-0.01, 7.03, 23.98], [1.72, 1.76, 24.8], [-0.0, 3.52, 6.62], [1.76, 5.29, 7.42], [-0.0, 3.53, 8.13], [1.76, 5.3, 9.97], [-0.0, 3.53, 10.73], [1.77, 5.3, 11.47], [0.0, 3.53, 13.29], [1.77, 5.3, 14.04], [0.0, 3.53, 14.79], [1.77, 5.3, 16.61], [0.0, 3.53, 17.36], [1.77, 5.3, 18.11], [0.0, 3.53, 19.93], [-1.76, 1.76, 20.71], [0.01, 3.53, 21.42], [-1.72, 1.77, 23.27], [0.01, 3.56, 24.05], [-1.72, 1.79, 24.78], [1.71, 1.76, 47.14], [-1.64, 1.84, 46.96], [1.78, 3.49, 46.17], [-1.77, 3.59, 46.0], [0.08, 3.96, 45.3], [3.44, 3.59, 45.01], [1.66, 1.85, 44.51], [-1.65, 2.22, 44.17], [-0.06, 5.33, 43.57], [0.06, 1.7, 43.24], [0.57, 3.65, 42.67], [0.11, 6.91, 42.24], [-1.65, 5.14, 41.94], [-1.1, 1.9, 41.44], [1.8, 3.44, 40.91], [-1.86, 3.56, 40.57], [0.12, 4.2, 40.05], [3.36, 3.65, 39.49], [1.59, 1.88, 39.32], [-1.64, 2.39, 38.78], [-0.09, 5.34, 38.27], [0.05, 1.67, 37.92], [0.63, 3.66, 37.41], [0.12, 6.89, 36.87], [-1.65, 5.13, 36.7], [-1.1, 1.89, 36.14], [1.8, 3.44, 35.61], [-1.86, 3.56, 35.27], [0.12, 4.2, 34.75], [3.36, 3.65, 34.19], [1.59, 1.88, 34.02], [-1.64, 2.39, 33.48], [-0.09, 5.34, 32.97], [0.05, 1.67, 32.62], [0.63, 3.66, 32.11], [0.12, 6.9, 31.6], [-1.66, 5.14, 31.31], [-1.15, 1.87, 30.85], [1.8, 3.47, 30.29], [-1.85, 3.54, 29.99], [0.09, 4.04, 29.37], [3.42, 3.55, 29.01], [1.62, 1.81, 28.47], [-1.67, 2.13, 28.22], [-0.02, 5.32, 27.59], [-0.0, 1.7, 27.3], [0.09, 3.6, 26.59], [3.45, 3.45, 26.44]], "relaxed_positions_A": [[-0.0, 7.06, 6.62], [-1.77, 5.29, 7.42], [-0.0, 7.06, 8.13], [1.76, 1.77, 9.97], [3.53, 3.53, 10.73], [1.77, 1.77, 11.47], [0.0, 0.0, 13.29], [1.77, 1.77, 14.04], [0.0, 0.0, 14.79], [1.77, 1.77, 16.61], [0.0, 0.0, 17.36], [1.77, 1.77, 18.11], [0.0, 0.0, 19.93], [-1.78, 5.29, 20.67], [-0.01, 7.04, 21.41], [1.68, 1.8, 23.35], [-0.01, 7.04, 23.91], [1.65, 1.68, 24.85], [-0.0, 3.52, 6.62], [1.76, 5.29, 7.42], [-0.0, 3.53, 8.13], [1.76, 5.3, 9.97], [-0.0, 3.53, 10.73], [1.77, 5.3, 11.47], [0.0, 3.53, 13.29], [1.77, 5.3, 14.04], [0.0, 3.53, 14.79], [1.77, 5.3, 16.61], [0.0, 3.53, 17.36], [1.77, 5.3, 18.11], [0.0, 3.53, 19.93], [-1.76, 1.76, 20.7], [-0.0, 3.55, 21.42], [-1.71, 1.81, 23.25], [-0.01, 3.59, 24.0], [-1.69, 1.76, 24.76], [1.79, 1.74, 46.99], [-1.56, 1.82, 46.81], [1.86, 3.47, 46.02], [-1.69, 3.57, 45.85], [0.16, 3.93, 45.15], [3.52, 3.57, 44.86], [1.74, 1.83, 44.36], [-1.57, 2.2, 44.02], [0.02, 5.3, 43.42], [0.14, 1.68, 43.09], [0.65, 3.62, 42.52], [0.2, 6.88, 42.09], [-1.56, 5.12, 41.79], [-1.02, 1.87, 41.29], [1.88, 3.42, 40.76], [-1.78, 3.54, 40.42], [0.2, 4.17, 39.9], [3.44, 3.62, 39.34], [1.67, 1.86, 39.17], [-1.56, 2.37, 38.63], [-0.01, 5.31, 38.12], [0.13, 1.65, 37.77], [0.71, 3.63, 37.26], [0.2, 6.86, 36.72], [-1.57, 5.1, 36.54], [-1.02, 1.87, 35.99], [1.88, 3.42, 35.46], [-1.78, 3.54, 35.12], [0.2, 4.17, 34.6], [3.44, 3.62, 34.04], [1.67, 1.86, 33.87], [-1.55, 2.37, 33.33], [-0.01, 5.31, 32.82], [0.13, 1.64, 32.47], [0.71, 3.63, 31.96], [0.21, 6.87, 31.46], [-1.58, 5.12, 31.17], [-1.06, 1.85, 30.71], [1.89, 3.44, 30.14], [-1.74, 3.52, 29.83], [0.19, 4.05, 29.25], [3.52, 3.52, 28.88], [1.69, 1.8, 28.32], [-1.55, 2.11, 28.05], [0.07, 5.33, 27.46], [0.1, 1.7, 27.09], [0.14, 3.62, 26.46], [3.47, 3.42, 26.32]], "largest_force_eV_per_A": 0.076}, "notes_on_the_results": {"warnings": ["HfZrO₄'s bare levels, and so the dipole, are those of its partly filled plane, and may be far from a real surface's. So may the line-up, where the crystals hardly bond."]}, "run_times": ["structure search with the learned potential PET-MAD and D3 (84 atoms): 199 s on 16 vCPUs (AMD EPYC).", "r²SCAN+rVV10 potentials and edges of a bulk crystal in our DFT code, 2 runs (3 to 12 atoms): 7 to 9 s each on 16 vCPUs (AMD EPYC, Intel Xeon).", "HSE06 band edges of a bulk crystal in our DFT code, 2 runs (3 to 12 atoms): 8 to 15 s each on 16 vCPUs (Intel Xeon).", "r²SCAN+rVV10 relaxation of a slab in our DFT code, 5 runs (36 to 84 atoms): 65 to 552 s each on 16 vCPUs (AMD EPYC, Intel Xeon).", "r²SCAN+rVV10 single point of a slab in our DFT code, 5 runs (36 to 84 atoms): 22 to 145 s each on 16 vCPUs (AMD EPYC, Intel Xeon)."]}